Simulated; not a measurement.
{"property": "cleavage with guests", "host": "AlN", "host_structure": "wurtzite", "plane": "(1 0 -1 0)", "guest": "He between sites", "coverage": "1.62 per nm², which is 1 in 4 of the plane's own cells", "series": ["The cleavage of wurtzite AlN on (1 0 -1 0), with guests between sites, 1 in 4 cells", "The cleavage of wurtzite AlN on (1 0 -1 0), with He between sites"], "definition": "The guests lie in an ordered sheet at the cut. The work of separation is the energy to part the crystal at a cut, per unit area, and so is the sum of the two new faces' energies. The rigid one moves the two sides apart with no atom relaxed, and the traction is its slope with the opening. The relaxed work's change for each guest is the guest's energy on the new face less that in the crystal, which is the segregation energy in Rice and Wang's theory of embrittlement. A negative one weakens the crystal. The number of guests is fixed, as in a fast fracture, and every cell is neutral. The relaxed work takes them from their lowest form in the crystal to their lowest on a face, and the rigid one parts the crystal as it has relaxed around them. The rigid values are those of one cut. The cut one layer further along, or one that leaves the guests on the other half, can be weaker. Other defects of the same atoms in the crystal, such as a guest on a host atom's site, with that atom pushed out, weren't searched, and may be lower. The z axis is the plane's normal, so a slab's upper face is (1 0 -1 0).", "method": "r²SCAN in VASP 6.6.1 (a patched build), on 64 sites that are 10.8 Å thick, in a cell of 7.96 × 7.96 Å at 77°, with about 12.5 Å of vacuum once they're apart. The learned potential PET-MAD ranked the plane's cuts, of which r²SCAN's lowest was taken, and searched the clean faces for a reconstruction in this cell. It then relaxed the guest from a grid over the faces and from just under them, and from the crystal's empty spheres and bonds near the cut, in 252 relaxations. r²SCAN relaxed the lowest forms, and every value and structure here is DFT's. In the crystal the plane's lattice and the cell's lean were held, and its height relaxed on the coarser mesh, so the traction at no opening isn't quite zero. The guest was given no moment of its own in its relaxations. Proposed forms in which a layer peels off were left out, since in a metastable crystal they begin another phase. So were clean faces on which the search's heat or hard shakes had put an atom on another element's site, or sunk one metal below another, which takes diffusion. The slab's middle, with 16 of its atoms, was held as in the crystal. The rest was relaxed on 8 k-points, and the energy is on 25 k-points, with Gaussian smearing of 0.1 eV and, where its faces differ, a dipole correction. A relaxation had that only if the slab has a gap and its two vacuum levels differ by over 1 eV. The closed cell has the same points in the plane, and its cut was opened by lengthening its third vector, with fewer points along that as it opens. All values are from plane waves to 600 eV and the PAW datasets Al, N_GW_new and He_GW. Stresses were corrected for the basis's Pulay stress. Moments, parallel on each face, were tried on the atoms that lose bonds, in the rigid cut and in any low slab with a gap under 0.6 eV. A magnetic state is given if it's over 4 meV lower, so where moments are just setting in, a traction can be too high by a few per cent of the peak. PBEsol and r²SCAN+rVV10 repeated the key energies, and the traction at r²SCAN's peak, as single points on its structures, strained to their own lattices, but for r²SCAN+rVV10, which is on r²SCAN's. HSE06 repeated the relaxed work on the unstrained structures and 4 k-points, with r²SCAN's change to the finer mesh added. The other functionals had the starting moments of r²SCAN's magnetic states, and tried no others. Bader's charges are from critic2. Neighbours are listed out to 2.30 Å, or to 1.22 times the nearest one's distance if that is more, and gaps are those on the k-mesh. There is no spin–orbit coupling, zero-point motion or temperature.", "known_errors": "Values of this sort haven't been checked against measurements. In a few tests, a finer k-mesh, a thicker slab or single points in a second code, our DFT code, moved a guest's change in the relaxed work by about 0.01 eV, or under 1% of its cell's work. A harder search of 9 random cases moved none by over 0.01 eV. Those forms are included, but a face, or a guest on a site, may have a lower one too. The changes in the rigid work and the traction depend far more on the guest's form, and on how it lies to the cut: with N in AlN, two equally low forms give the first as 0.0 and −1.0 eV. ", "doubts": ["Some of these results are doubtful; see the notes after them."], "change_in_the_relaxed_work_eV_per_guest": {"r2SCAN": -2.15, "PBEsol": -1.96, "r2SCAN+rVV10": -2.09, "HSE06": -2.14}, "agreement_on_that_change": "The methods agree on the sign. They span 0.19 eV, or 9% of their mean size.", "change_in_the_relaxed_work_percent": {"r2SCAN": -11.5, "PBEsol": -10.8, "r2SCAN+rVV10": -10.4, "HSE06": -11.9}, "change_in_the_rigid_work_eV_per_guest": {"r2SCAN": -0.78, "PBEsol": -0.73, "r2SCAN+rVV10": -0.76}, "change_in_the_peak_traction_percent": {"r2SCAN": -3.4, "PBEsol": -3.2, "r2SCAN+rVV10": -3.3}, "agreement_on_the_traction's_change": "The methods agree on the sign. They span 0.2 percentage points, or 6% of their mean size.", "relaxed_work_of_separation_J_per_m2": {"with_guests": {"r2SCAN": 4.29, "PBEsol": 4.18, "r2SCAN+rVV10": 4.7, "HSE06": 4.12}, "clean": {"r2SCAN": 4.84, "PBEsol": 4.69, "r2SCAN+rVV10": 5.24, "HSE06": 4.67}}, "peak_traction_GPa": {"with_guests": {"r2SCAN": 43.0, "PBEsol": 40.7, "r2SCAN+rVV10": 43.9}, "clean": {"r2SCAN": 44.5, "PBEsol": 42.1, "r2SCAN+rVV10": 45.3}}, "cut": {"bonds_broken_in_the_cell": "8 Al–N of 1.89 Å", "outermost_atoms": "4 Al + 4 N on both faces", "gap_between_its_atomic_planes_ang": 1.79}, "perfect_crystal_r2SCAN": {"space_group": "P6_3mc (186)", "conventional_cell_to_which_the_indices_refer": {"a_ang": 3.105, "c_ang": 4.975, "gamma": 120.0}, "gap_eV": 4.93, "atoms": [{"element": "Al", "neighbours_ang": "3 N at 1.887, 1 N at 1.899", "bader_charge_e": 2.41}, {"element": "N", "neighbours_ang": "3 Al at 1.887, 1 Al at 1.899", "bader_charge_e": -2.41}]}, "guest_in_the_crystal_r2SCAN": {"distance_from_the_cut's_middle_ang": 0.0, "neighbours_ang": "3 Al at 1.991, 3 N at 2.143, 3 N at 2.264", "bader_charge_e": -0.11, "expansion_along_the_normal_ang": 0.03, "gap_eV": 4.95, "starts_on_the_coarser_mesh": [{"start": "one of the search's", "ended": "as the one given"}, {"start": "a shake of the best", "energy_eV": 0.0}], "structure": {"cell_ang": [[6.21, -4.975, 0.0], [6.21, 4.975, 0.0], [0.0, 0.0, 10.782]], "atoms_ang": ["Al 0.040 0.011 0.930", "N 0.028 -1.912 0.921", "Al 1.567 -2.493 1.819", "N 1.551 -4.390 1.825", "Al 1.567 -0.007 3.615", "N 1.566 -1.905 3.612", "Al 3.117 -2.494 4.509", "N 3.114 -4.393 4.507", "Al 3.115 -0.006 6.303", "N 3.115 -1.904 6.302", "Al 4.669 -2.486 7.198", "N 4.669 -4.384 7.184", "Al 4.669 -0.007 8.997", "N 4.669 -1.906 8.996", "Al 6.223 -2.490 9.897", "N 6.230 -4.383 9.894", "Al 3.120 -0.007 0.914", "N 3.118 -1.907 0.914", "Al 4.669 -2.492 1.817", "N 4.669 -4.384 1.824", "Al 4.669 -0.007 3.612", "N 4.669 -1.903 3.613", "Al 6.220 -2.494 4.509", "N 6.223 -4.393 4.507", "Al 6.222 -0.006 6.303", "N 6.222 -1.904 6.302", "Al 7.773 -2.493 7.201", "N 7.774 -4.393 7.201", "Al 7.775 -0.004 8.997", "N 7.773 -1.902 8.994", "Al 9.316 -2.504 9.892", "N 9.326 -4.398 9.900", "Al 6.217 -0.007 0.914", "N 6.220 -1.907 0.914", "Al 7.770 -2.493 1.819", "N 7.786 -4.390 1.825", "Al 7.770 -0.007 3.615", "N 7.771 -1.905 3.612", "Al 9.325 -2.493 4.508", "N 9.327 -4.392 4.510", "Al 9.323 -0.007 6.298", "N 9.325 -1.905 6.301", "Al 10.878 -2.500 7.195", "N 10.878 -4.399 7.200", "Al 10.878 0.013 8.963", "N 10.878 -1.912 8.976", "Al 12.440 -2.504 9.892", "N 12.430 -4.398 9.900", "Al 9.297 0.011 0.930", "N 9.309 -1.912 0.921", "Al 10.878 -2.504 1.823", "N 10.878 -4.398 1.816", "Al 10.878 -0.004 3.609", "N 10.878 -1.906 3.611", "Al 12.432 -2.493 4.508", "N 12.429 -4.392 4.510", "Al 12.434 -0.007 6.298", "N 12.432 -1.905 6.301", "Al 13.983 -2.493 7.201", "N 13.983 -4.393 7.201", "Al 13.982 -0.004 8.997", "N 13.984 -1.902 8.994", "Al 15.533 -2.490 9.897", "N 15.526 -4.383 9.894", "He 10.878 -0.773 10.794"]}}, "guest_on_a_face_r2SCAN": {"face": "upper", "height_over_the_host's_outermost_atom_ang": 4.38, "neighbours_ang": "none within 4.4", "bader_charge_e": 0.0, "slab_gap_eV": 3.52, "ionisation_energy_of_the_highest_filled_level_which_may_be_a_surface_state_eV": 5.93, "starts_on_the_coarser_mesh": [{"start": "one of the search's", "ended": "as the one given"}, {"start": "a shake of the best", "energy_eV": 0.0}], "structure": {"cell_ang": [[6.21, -4.975, 0.0], [6.21, 4.975, 0.0], [0.0, 0.0, 25.7]], "atoms_ang": ["Al 0.000 0.864 6.504", "N 0.000 -2.383 6.250", "Al 1.553 -1.791 6.965", "N 1.553 -4.875 7.039", "Al 1.552 -0.027 8.954", "N 1.552 -1.897 8.924", "Al 3.105 -2.476 9.768", "N 3.105 -4.375 9.768", "Al 3.105 0.011 11.560", "N 3.105 -1.887 11.560", "Al 4.657 -2.514 12.374", "N 4.657 -4.385 12.404", "Al 4.658 0.697 14.363", "N 4.657 -2.388 14.289", "Al 6.210 -1.624 14.823", "N 6.210 -4.870 15.078", "Al 3.105 0.864 6.504", "N 3.105 -2.383 6.250", "Al 4.658 -1.791 6.965", "N 4.657 -4.875 7.039", "Al 4.657 -0.027 8.954", "N 4.657 -1.897 8.924", "Al 6.210 -2.476 9.768", "N 6.210 -4.375 9.768", "Al 6.210 0.011 11.560", "N 6.210 -1.887 11.560", "Al 7.762 -2.514 12.374", "N 7.762 -4.385 12.404", "Al 7.762 0.696 14.362", "N 7.762 -2.388 14.289", "Al 9.315 -1.623 14.823", "N 9.315 -4.870 15.078", "Al 6.210 0.864 6.504", "N 6.210 -2.383 6.250", "Al 7.762 -1.791 6.965", "N 7.762 -4.875 7.039", "Al 7.762 -0.027 8.954", "N 7.762 -1.897 8.924", "Al 9.315 -2.476 9.768", "N 9.315 -4.375 9.768", "Al 9.315 0.011 11.560", "N 9.315 -1.887 11.560", "Al 10.867 -2.514 12.374", "N 10.867 -4.385 12.404", "Al 10.867 0.696 14.363", "N 10.867 -2.388 14.289", "Al 12.420 -1.623 14.824", "N 12.420 -4.871 15.078", "Al 9.315 0.864 6.504", "N 9.315 -2.383 6.250", "Al 10.867 -1.791 6.965", "N 10.867 -4.875 7.039", "Al 10.867 -0.027 8.954", "N 10.867 -1.897 8.924", "Al 12.419 -2.476 9.768", "N 12.419 -4.375 9.768", "Al 12.419 0.011 11.560", "N 12.419 -1.887 11.560", "Al 13.972 -2.514 12.374", "N 13.972 -4.385 12.404", "Al 13.972 0.696 14.363", "N 13.972 -2.388 14.289", "Al 15.524 -1.623 14.824", "N 15.524 -4.871 15.078", "He 1.571 0.689 19.454"]}}, "clean_slab_r2SCAN": {"slab_gap_eV": 3.51, "ionisation_energy_of_the_highest_filled_level_which_may_be_a_surface_state_eV": 5.92, "largest_move_from_the_crystal's_sites_ang": 0.91}, "rigid_opening_with_guests_r2SCAN": {"columns": ["opening_ang", "energy_J_per_m2", "traction_GPa", "gap_eV"], "rows": ["0 | 0.0 | -0.04 | 4.95", "0.25 | 0.557 | 36.8 | 4.65", "0.45 | 1.375 | 43.0 | 4.36", "0.65 | 2.222 | 40.9 | 3.99", "0.9 | 3.162 | 33.9 | 3.45", "1.4 | 4.47 | 19.0 | 2.47", "2.2 | 5.38 | 6.07 | 1.77", "apart | 5.803 | – | 1.7"]}, "rigid_opening_clean_r2SCAN": {"columns": ["opening_ang", "energy_J_per_m2", "traction_GPa", "gap_eV"], "rows": ["0 | 0.0 | 0.0 | 4.93", "0.25 | 0.578 | 38.1 | 4.64", "0.45 | 1.426 | 44.5 | 4.35", "0.65 | 2.302 | 42.3 | 4.01", "0.9 | 3.273 | 35.0 | 3.47", "1.4 | 4.626 | 19.7 | 2.49", "2.2 | 5.569 | 6.28 | 1.83", "apart | 6.005 | – | 1.73"]}, "notes_on_the_results": {"doubts": ["The clean slab's relaxation reaches its held middle, whose bonds changed by up to 1.4% and whose forces reach 0.5 eV/Å. So a thicker slab may give a lower work.", "The guest has left the face and is nearly free. The forces there are under the relaxation's tolerance, so its height means little."]}, "run_times": ["r²SCAN relaxation of the crystal, in VASP (4 atoms): 196 s on 16 vCPUs (AMD EPYC).", "a search of cuts and their faces on the learned potential PET-MAD (16 atoms): 125 s on 16 vCPUs (AMD EPYC).", "r²SCAN relaxation of a slab, in VASP, 2 runs (16 atoms): 266 to 466 s each on 16 vCPUs (AMD EPYC).", "r²SCAN relaxation of a slab, from a shake, in VASP (16 atoms): 495 s on 16 vCPUs (AMD EPYC).", "a search of faces in a wider cell on the learned potential PET-MAD (64 atoms): 728 s on 16 vCPUs (AMD EPYC).", "r²SCAN relaxation of a slab, in VASP, 2 runs (64 to 65 atoms): 514 to 2,263 s each on 32 vCPUs (AMD EPYC).", "r²SCAN relaxation of a slab, from a shake, in VASP, 2 runs (64 to 65 atoms): 3,437 to 3,745 s each on 32 vCPUs (AMD EPYC).", "a search of a guest's sites on the learned potential PET-MAD (64 atoms): 285 s on 16 vCPUs (Intel Xeon).", "r²SCAN single point of the closed cell, in VASP, 5 runs (64 to 65 atoms): 88 to 558 s each on 32 vCPUs (AMD EPYC, Intel Xeon).", "r²SCAN single point of a slab, in VASP, 6 runs (64 to 65 atoms): 296 to 2,616 s each on 32 vCPUs (AMD EPYC, Intel Xeon).", "r²SCAN single point of a partly opened cut, in VASP, 12 runs (64 to 65 atoms): 334 to 959 s each on 32 vCPUs (AMD EPYC, Intel Xeon).", "PBEsol relaxation of the crystal, in VASP (4 atoms): 38 s on 16 vCPUs (AMD EPYC).", "PBEsol single point of the closed cell, in VASP, 2 runs (64 to 65 atoms): 258 to 402 s each on 32 vCPUs (AMD EPYC).", "PBEsol single point of a slab, in VASP, 4 runs (64 to 65 atoms): 474 to 1,282 s each on 32 vCPUs (AMD EPYC, Intel Xeon).", "PBEsol single point of a partly opened cut, in VASP, 2 runs (64 to 65 atoms): 330 to 343 s each on 32 vCPUs (AMD EPYC, Intel Xeon).", "r²SCAN+rVV10 single point of the closed cell, in VASP, 2 runs (64 to 65 atoms): 436 to 637 s each on 32 vCPUs (AMD EPYC).", "r²SCAN+rVV10 single point of a slab, in VASP, 4 runs (64 to 65 atoms): 865 to 1,690 s each on 32 vCPUs (AMD EPYC, Intel Xeon).", "r²SCAN+rVV10 single point of a partly opened cut, in VASP, 2 runs (64 to 65 atoms): 528 to 579 s each on 32 vCPUs (AMD EPYC).", "HSE06 single point of the closed cell, in VASP, 2 runs (64 to 65 atoms): 829 to 988 s each on 32 vCPUs (AMD EPYC, Intel Xeon).", "HSE06 single point of a slab, in VASP, 2 runs (64 to 65 atoms): 2,449 to 2,573 s each on 32 vCPUs (AMD EPYC).", "a search of a guest's sites in the crystal on the learned potential PET-MAD (64 atoms): 165 s on 16 vCPUs (AMD EPYC).", "r²SCAN relaxation of the crystal with its guest, in VASP (65 atoms): 717 s on 32 vCPUs (AMD EPYC).", "r²SCAN relaxation of the crystal with its guest, from a shake, in VASP (65 atoms): 2,129 s on 32 vCPUs (AMD EPYC)."]}